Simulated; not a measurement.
{"material": "Fm-3m BaF₂(110) on I-42m Cu₂ZnSiTe₄(110)", "family": "junctions of semiconductors and insulators", "design": {"substrate": "Cu2ZnSiTe4", "film": "BaF2", "fit": 1}, "method": "One abrupt interface between two stoichiometric slabs in vacuum, at 0 K, with the film strained to the substrate. Indices are on the axes of each space group's standard setting. Each crystal was relaxed beforehand in r²SCAN+rVV10 in VASP. The learned potential PET-MAD ranked its faces and endings, and with D3 chose the arrangement, and but for magnetic metals and some other magnets set the film's thinning and inner displacements and each slab's far face, which DFT holds as they are. r²SCAN+rVV10 in our DFT code (PAW, 480 eV, dipole correction) relaxed up to 6 Å on each side of the interface, and the same atoms of each slab alone, for up to three pairs of endings. The values are those of the pair with the highest work of separation less the cost of its two cuts, which is the potential's less what the bare slabs gain in DFT. Band edges are those of the unstrained bulk crystals in HSE06, plus any spin–orbit shift from r²SCAN in VASP, lined up by the atoms' potentials in each slab's middle, and followed to the interface along any field there.", "check_against_measurements": {"summary": "The valence offsets were compared with published measurements on 103 pairs, whatever face was measured, and the conduction offsets on 40, many of them derived from measured gaps. They were 0.91 and 0.93 eV off (root mean square). Half of the valence offsets were within 0.38 eV, but 19 missed by over 1 eV, and the worst by 3.9 eV. Sorted afterwards, those with a face that is said to be made neutral by a partly filled plane, or with a warning of a field, did no better than predicting no change, and those with a gap of over 6 eV were about 1.2 eV off. The work and the dipole are unchecked. About a fifth of the library was added after this comparison: most of its magnets, ordered alloys and semimetals, every crystal of over 24 atoms, and those with Pr, Nd or a noble gas.", "properties": {"valence offset": {"bar": "missed, with a mean error in a change of 0.92 eV, against a bar of 0.35 and 1.76 for predicting no change", "least_change_taken_as_resolved": "0.95 eV"}, "conduction offset": {"bar": "missed, with a mean error in a change of 0.70 eV, against a bar of 0.35 and 1.42 for predicting no change", "least_change_taken_as_resolved": "0.95 eV"}}}, "known_limit": "Our DFT code often warns that a k-mesh, which is shifted off Γ, lacks the crystal's symmetry. For 107 bulk crystals with that warning, the HSE06 gaps were within 0.1 eV of VASP's. Its effect on the slabs is untested.", "warnings": ["Nothing tests how far the two crystals would react in time, or whether this interface could be grown. Other faces, endings or oxygen contents can give very different values."], "caution": "Some of these results are doubtful; see the notes after them.", "substrate": {"formula": "Cu2ZnSiTe4", "space_group": "I-42m", "lattice_lengths_A": [5.952, 5.952, 11.845], "face": "(110)", "cells_in_the_ending": 1, "outer_planes_before_relaxing": "CuTe, ZnSiTe₂ at 2.1 Å (the cut goes through a plane of Cu₂Te₂, and leaves it partly filled, with CuTe)", "on_the_relaxed_bare_face": "each element's outermost atom lies at a depth of 0.0 Å for Te, 2.0 Å for Cu, 2.0 Å for Si and 2.6 Å for Zn", "hse06_gap_eV": 0.88, "r2scan_rvv10_gap_without_spin_orbit_coupling_eV": 0.5, "spin_orbit_coupling_included": true, "bare_ionisation_energy_eV": 5.47, "bare_electron_affinity_eV": 4.6}, "film": {"formula": "BaF2", "space_group": "Fm-3m", "lattice_lengths_A": [6.155, 6.155, 6.155], "face": "(110)", "cells_in_the_ending": 1, "outer_planes_before_relaxing": "BaF₂, BaF₂ at 2.2 Å", "on_the_relaxed_bare_face": "each element's outermost atom lies at a depth of 0.0 Å for F and 0.1 Å for Ba", "note": "The lattice lengths are the unstrained crystal's, and the bare levels the strained film's.", "hse06_gap_eV": 8.84, "r2scan_rvv10_gap_without_spin_orbit_coupling_eV": 7.31, "spin_orbit_coupling_included": true, "bare_ionisation_energy_eV": 8.23, "bare_electron_affinity_eV": -0.61}, "fit": "2 cells of BaF₂(110) on 1 of Cu₂ZnSiTe₄(110), with [1-12] along [1-11], in 49.9 Å² and 102 atoms; the film is strained by −3.3% and −3.8% in the plane and +3.4% along its normal", "values": {"valence_offset_eV": -4.98, "conduction_offset_eV": 2.97, "work_of_separation_J_per_m2": 0.39, "shortest_distance_across_A": 1.99, "interface_dipole_eV": -2.23, "alignment": "straddling (type I), with the lower conduction edge in Cu₂ZnSiTe₄ and the higher valence edge in Cu₂ZnSiTe₄"}, "standard_errors": {}, "definitions": {"valence_offset_eV": "The film's valence edge less the substrate's.", "conduction_offset_eV": "The film's conduction edge less the substrate's.", "work_of_separation_J_per_m2": "The energy to part the interface into two relaxed slabs, with the film still strained.", "shortest_distance_across_A": "The shortest distance between an atom of the substrate and one of the film.", "interface_dipole_eV": "How far joining raises the film's levels against the substrate's, from where a common vacuum level puts them."}, "search": ["the learned potential PET-MAD, with D3's dispersion, relaxed 32 placings, and has a work of separation of 0.40 J/m² for this one", "Cu₂ZnSiTe₄ ends, before relaxing and in one cell of its face, in CuTe, ZnSiTe₂ at 2.1 Å (the cut goes through a plane of Cu₂Te₂, and leaves it partly filled, with CuTe)", "BaF₂ ends, before relaxing and in one cell of its face, in BaF₂, BaF₂ at 2.2 Å"], "other_endings": [], "bonding": "shortest distance across 1.99 Å (F–Cu, the film's atom first); contacts within 1.17 times their covalent radii and 0.7 Å of both atoms' shortest: F–Cu 4.0 per nm² at 1.99–2.03 Å, Ba–Te 6.0 per nm² at 3.81–4.05 Å", "structure": {"cell_A": [[7.266, 0.0, 0.0], [-2.39, 6.861, 0.0], [0.0, 0.0, 60.48]], "symbols": "Cu Te Zn Si Te Te Te Cu Cu Te Zn Si Te Te Te Cu Cu Te Zn Si Te Te Te Cu Cu Te Zn Si Te Te Te Cu Cu Te Zn Si Te Te Te Cu Cu Te Zn Si Te Te Te Cu Ba F F Ba F F Ba F F Ba F F Ba F F Ba F F Ba F F Ba F F Ba F F Ba F F Ba F F Ba F F Ba F F Ba F F Ba F F Ba F F Ba F F Ba F F", "substrate_atoms": 48, "positions_from_the_learned_potential_A": [[4.23, 0.49, 8.38], [6.45, 0.96, 7.6], [2.89, 3.33, 10.39], [4.81, 6.84, 9.73], [2.4, 0.8, 9.93], [5.1, 4.31, 9.53], [6.08, 0.9, 11.86], [5.93, 3.47, 11.8], [3.72, 0.01, 11.97], [1.15, 4.33, 12.04], [7.27, 0.0, 14.04], [2.44, 3.43, 14.04], [4.87, 4.2, 14.04], [2.51, 0.88, 14.04], [1.19, 4.32, 16.08], [3.63, 0.0, 16.15], [6.07, 3.43, 16.15], [6.01, 0.89, 16.21], [2.44, 3.43, 18.25], [7.27, 0.0, 18.25], [2.43, 0.77, 18.25], [4.95, 4.31, 18.25], [6.01, 0.89, 20.29], [6.07, 3.43, 20.36], [3.63, 0.0, 20.36], [1.19, 4.32, 20.42], [7.27, 0.0, 22.46], [2.44, 3.43, 22.46], [4.87, 4.2, 22.46], [2.51, 0.88, 22.46], [1.19, 4.32, 24.5], [3.63, 0.0, 24.56], [6.07, 3.43, 24.56], [6.01, 0.89, 24.63], [2.44, 3.43, 26.67], [7.27, 0.0, 26.67], [2.43, 0.77, 26.67], [4.95, 4.31, 26.67], [6.01, 0.89, 28.7], [6.03, 3.51, 28.88], [3.54, 0.03, 28.89], [1.17, 4.34, 28.71], [-1.99, 6.54, 30.32], [2.36, 3.44, 30.76], [4.86, 4.09, 31.09], [2.57, 0.9, 31.11], [1.22, 4.57, 32.65], [-0.15, 2.85, 33.62], [2.88, 1.99, 52.81], [0.45, 6.3, 52.88], [2.92, 4.54, 52.88], [1.68, 5.42, 50.72], [4.16, 6.24, 50.66], [4.04, 1.17, 50.66], [2.88, 1.99, 48.39], [0.52, 6.25, 48.42], [2.85, 4.6, 48.42], [1.68, 5.42, 46.15], [4.15, 6.26, 46.15], [4.05, 1.16, 46.15], [2.88, 1.99, 43.9], [0.51, 6.26, 43.9], [2.85, 4.59, 43.9], [1.68, 5.42, 41.65], [4.15, 6.26, 41.65], [4.05, 1.16, 41.65], [2.88, 1.99, 39.4], [0.52, 6.25, 39.39], [2.86, 4.59, 39.39], [1.7, 5.41, 37.16], [4.21, 6.31, 37.12], [4.06, 1.19, 37.1], [2.92, 1.98, 34.88], [0.45, 6.33, 35.05], [3.15, 4.43, 35.32], [5.32, 5.42, 52.81], [5.28, 2.87, 52.88], [0.48, 1.11, 52.88], [6.51, 1.99, 50.72], [1.72, 2.81, 50.66], [-0.79, 4.6, 50.66], [5.32, 5.42, 48.39], [5.35, 2.82, 48.42], [0.41, 1.17, 48.42], [6.51, 1.99, 46.15], [1.71, 2.83, 46.15], [-0.78, 4.59, 46.15], [5.32, 5.42, 43.9], [5.34, 2.83, 43.9], [0.41, 1.16, 43.9], [6.51, 1.99, 41.65], [1.71, 2.83, 41.65], [-0.78, 4.59, 41.65], [5.32, 5.43, 39.4], [5.35, 2.82, 39.37], [0.41, 1.17, 39.38], [6.51, 2.0, 37.14], [1.69, 2.75, 37.09], [-0.81, 4.58, 37.09], [5.35, 5.45, 34.9], [5.43, 2.76, 34.69], [0.38, 1.18, 34.67]], "relaxed_positions_A": [[4.23, 0.49, 8.38], [6.45, 0.96, 7.6], [2.89, 3.33, 10.39], [4.81, 6.84, 9.73], [2.4, 0.8, 9.93], [5.1, 4.31, 9.53], [6.08, 0.9, 11.86], [5.93, 3.47, 11.8], [3.72, 0.01, 11.97], [1.15, 4.33, 12.04], [7.27, 0.0, 14.04], [2.44, 3.43, 14.04], [4.87, 4.2, 14.04], [2.51, 0.88, 14.04], [1.19, 4.32, 16.08], [3.63, 0.0, 16.15], [6.07, 3.43, 16.15], [6.01, 0.89, 16.21], [2.44, 3.43, 18.25], [7.27, 0.0, 18.25], [2.43, 0.77, 18.25], [4.95, 4.31, 18.25], [6.01, 0.89, 20.29], [6.07, 3.43, 20.36], [3.63, 0.0, 20.36], [1.19, 4.32, 20.42], [7.27, 0.0, 22.46], [2.44, 3.43, 22.46], [4.87, 4.2, 22.46], [2.51, 0.88, 22.46], [1.19, 4.32, 24.5], [3.63, 0.0, 24.56], [6.07, 3.43, 24.56], [6.01, 0.89, 24.63], [2.44, 3.43, 26.67], [7.27, 0.0, 26.67], [2.43, 0.77, 26.67], [4.95, 4.31, 26.67], [5.99, 0.91, 28.68], [6.02, 3.51, 28.86], [3.54, 0.03, 28.87], [1.17, 4.34, 28.74], [-2.02, 6.56, 30.31], [2.36, 3.44, 30.76], [4.86, 4.1, 31.06], [2.55, 0.89, 31.08], [1.23, 4.56, 32.66], [-0.13, 2.85, 33.64], [2.89, 2.0, 52.78], [0.46, 6.3, 52.86], [2.93, 4.55, 52.86], [1.69, 5.43, 50.69], [4.17, 6.25, 50.64], [4.05, 1.18, 50.63], [2.89, 2.0, 48.37], [0.53, 6.26, 48.4], [2.86, 4.6, 48.4], [1.69, 5.43, 46.13], [4.16, 6.26, 46.13], [4.06, 1.17, 46.13], [2.89, 2.0, 43.88], [0.52, 6.26, 43.88], [2.86, 4.6, 43.88], [1.69, 5.43, 41.63], [4.16, 6.26, 41.63], [4.06, 1.17, 41.63], [2.89, 1.99, 39.37], [0.52, 6.26, 39.38], [2.87, 4.59, 39.39], [1.71, 5.41, 37.15], [4.23, 6.32, 37.1], [4.07, 1.19, 37.1], [2.94, 1.98, 34.86], [0.45, 6.33, 35.09], [3.2, 4.4, 35.38], [5.33, 5.43, 52.78], [5.29, 2.87, 52.86], [0.49, 1.12, 52.86], [6.52, 2.0, 50.69], [1.73, 2.82, 50.64], [-0.78, 4.61, 50.63], [5.33, 5.43, 48.37], [5.36, 2.82, 48.4], [0.42, 1.17, 48.4], [6.52, 2.0, 46.13], [1.72, 2.83, 46.13], [-0.77, 4.6, 46.13], [5.33, 5.43, 43.88], [5.35, 2.83, 43.88], [0.43, 1.17, 43.88], [6.52, 2.0, 41.63], [1.72, 2.83, 41.63], [-0.77, 4.6, 41.63], [5.33, 5.43, 39.37], [5.36, 2.83, 39.36], [0.42, 1.18, 39.37], [6.52, 2.01, 37.13], [1.7, 2.74, 37.09], [-0.8, 4.59, 37.07], [5.36, 5.45, 34.85], [5.46, 2.76, 34.7], [0.39, 1.18, 34.68]], "largest_force_eV_per_A": 0.063}, "notes_on_the_results": {"warnings": ["Cu₂ZnSiTe₄'s bare levels, and so the dipole, are those of its partly filled plane, and may be far from a real surface's. So may the line-up, where the crystals hardly bond.", "In the slab of BaF₂, the elements' potentials have shifted from the bulk's by amounts that differ by 0.31 eV, and their mean places its edges.", "The joined cell has rearranged, moving an atom of Cu in Cu₂ZnSiTe₄ by 1.4 Å, and another search could end elsewhere.", "The crystals have begun to react or mix, and the values include that. These atoms have lost at least half of their shortest bonds to their own crystal, and are bonded to the other: 1 Cu of Cu₂ZnSiTe₄ (from Te to F).", "Alone, the slab of Cu₂ZnSiTe₄ has rearranged, moving an atom of Cu by 2.3 Å. Its bare levels are that slab's, and the work is measured against it."]}, "run_times": ["structure search with the learned potential PET-MAD and D3 (102 atoms): 140 s on 16 vCPUs (AMD EPYC).", "r²SCAN+rVV10 potentials and edges of a bulk crystal in our DFT code, 2 runs (3 to 8 atoms): 8 to 10 s each on 16 vCPUs (AMD EPYC).", "HSE06 band edges of a bulk crystal in our DFT code, 2 runs (3 to 8 atoms): 6 to 17 s each on 16 vCPUs (AMD EPYC).", "r²SCAN+rVV10 relaxation of a slab in our DFT code, 3 runs (48 to 102 atoms): 37 to 628 s each on 16 vCPUs (Intel Xeon).", "r²SCAN+rVV10 single point of a slab in our DFT code, 3 runs (48 to 102 atoms): 56 to 628 s each on 16 vCPUs (Intel Xeon)."]}